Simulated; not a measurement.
{"material": "Pm-3m TiIr₃(100) on F-43m LiAlGe(100)", "family": "metals on semiconductors and insulators", "design": {"substrate": "LiAlGe", "film": "TiIr3", "fit": 1}, "method": "One abrupt interface between two stoichiometric slabs in vacuum, at 0 K, with the film strained to the substrate. Indices are on the axes of each space group's standard setting. Each crystal was relaxed beforehand in r²SCAN+rVV10 in VASP. The learned potential PET-MAD ranked its faces and endings, and with D3 chose the arrangement, and but for magnetic metals and some other magnets set the film's thinning and inner displacements and each slab's far face, which DFT holds as they are. r²SCAN+rVV10 in our DFT code (PAW, 480 eV, dipole correction) relaxed up to 6 Å on each side of the interface, and the same atoms of each slab alone, for up to three pairs of endings. The values are those of the pair with the highest work of separation less the cost of its two cuts, which is the potential's less what the bare slabs gain in DFT. Band edges are those of the unstrained bulk crystals in HSE06, plus any spin–orbit shift from r²SCAN in VASP, lined up by the atoms' potentials in each slab's middle, and followed to the interface along any field there.", "check_against_measurements": {"summary": "The barriers were compared with published measurements on 249 pairs, whatever face was measured and with a pair's two barriers related by its measured gap, and were 0.45 eV off for electrons and 0.53 for holes (root mean square), with the largest misses on wide gaps. Their differences between two substrates under one metal beat predicting none, though for electrons only narrowly without the gaps of over 5 eV, but those between two metals on one substrate didn't: they were 0.44 eV off against 0.38, though 70% of those measured at 0.2 eV or more had the right sign. The works were compared with those of 62 pairs, mostly from liquid drops on ceramics or glass and then raised by 28% (the median by which the solid metals' calculated surface energies exceed their liquids' measured surface tensions), and were 0.76 J/m² too high on average, most of all on nitrides, SiC and diamond, and their differences were worse than predicting none (1.04 against 0.54 J/m²). The dipole is unchecked. Where two metals' barriers were calculated to differ by 0.65 eV or more, the measured difference was typically a third of that, so a ranking of metals is the calculation's, and may not hold in real contacts. The 25 electron barriers that were calculated at 0.6 eV or less, with 1.5 eV or more for holes, were 0.5 eV too low on average. About a fifth of the library was added after this comparison: most of its magnets, ordered alloys and semimetals, every crystal of over 24 atoms, and those with Pr, Nd or a noble gas. Eleven electron barriers with those metals, seven of them Cr's, were then 0.77 eV off, or 0.43 without Cr on BN, which was 2.2 eV too low. Three more were stopped unfinished.", "properties": {"electron barrier": {"bar": "missed, with an error in a change of substrate of 0.63 eV, against a bar of 0.40 and 1.31 for predicting no change", "least_change_taken_as_resolved": "0.65 eV"}, "hole barrier": {"bar": "missed, with an error in a change of substrate of 0.80 eV, against a bar of 0.40 and 1.71 for predicting no change", "least_change_taken_as_resolved": "0.8 eV"}}, "failed": {"a barrier's change between two metals on one substrate": "an error of 0.44 eV, against a bar of 0.40 and 0.38 for predicting no change", "work of separation": "an error in a change of 1.04 J/m², against a bar of 0.45 and 0.54 for predicting no change"}}, "known_limit": "Against measurements of liquid metals on crystals with a gap, this method's works of separation did worse than predicting no change. They are those of ideal, clean faces, and can be many times the measured ones, above all on diamond, SiC and nitrides. Our DFT code often warns that a k-mesh, which is shifted off Γ, lacks the crystal's symmetry. For 107 bulk crystals with that warning, the HSE06 gaps were within 0.1 eV of VASP's. Its effect on the slabs is untested.", "warnings": ["Nothing tests how far the two crystals would react in time, or whether this interface could be grown. Other faces, endings or oxygen contents can give very different values."], "caution": "Some of these results are doubtful; see the notes after them.", "substrate": {"formula": "LiAlGe", "space_group": "F-43m", "lattice_lengths_A": [5.951, 5.951, 5.951], "face": "(100)", "cells_in_the_ending": 4, "outer_planes_before_relaxing": "Li₂Al₂, Ge₄ at 1.5 Å, Li₄Al₄ at 3.0 Å", "on_the_relaxed_bare_face": "each element's outermost atom lies at a depth of 0.0 Å for Al, 0.0 Å for Li and 0.6 Å for Ge", "hse06_gap_eV": 0.32, "r2scan_rvv10_gap_without_spin_orbit_coupling_eV": 0.25, "spin_orbit_coupling_included": true, "bare_ionisation_energy_eV": 4.15, "bare_electron_affinity_eV": 3.82}, "film": {"formula": "TiIr3", "space_group": "Pm-3m", "lattice_lengths_A": [3.841, 3.841, 3.841], "face": "(100)", "cells_in_the_ending": 1, "outer_planes_before_relaxing": "Ir₂, TiIr at 1.9 Å", "on_the_relaxed_bare_face": "each element's outermost atom lies at a depth of 0.0 Å for Ir and 1.8 Å for Ti", "note": "The lattice lengths are the unstrained crystal's, and the bare levels the strained film's.", "bare_work_function_eV": 5.12}, "fit": "5 cells of TiIr₃(100) on 4 of LiAlGe(100), with [02-1] along [011], in 70.8 Å² and 156 atoms; the film is strained by −2.0% and −2.0% in the plane and +1.7% along its normal", "values": {"electron_barrier_eV": 0.23, "hole_barrier_eV": 0.1, "work_of_separation_J_per_m2": 3.74, "shortest_distance_across_A": 2.48, "interface_dipole_eV": 1.07}, "standard_errors": {"electron_barrier_eV": 0.2, "hole_barrier_eV": 0.2, "interface_dipole_eV": 0.2}, "definitions": {"electron_barrier_eV": "The substrate's conduction edge less the Fermi level.", "hole_barrier_eV": "The Fermi level less the substrate's valence edge.", "work_of_separation_J_per_m2": "The energy to part the interface into two relaxed slabs, with the film still strained.", "shortest_distance_across_A": "The shortest distance between an atom of the substrate and one of the film.", "interface_dipole_eV": "How far joining raises the film's levels against the substrate's, from where a common vacuum level puts them.", "standard_errors": "Rough allowances for tied endings, a field in a slab, charge in r²SCAN's bands or a semimetal's gap on the k-mesh. They aren't statistical, and leave out the method's own error."}, "search": ["the learned potential PET-MAD, with D3's dispersion, relaxed 32 placings of 2 pairs of endings, and has a work of separation of 3.81 J/m² for this one", "LiAlGe(100) is made neutral by a partly filled outer plane, and ends, before relaxing and in 4 cells of its face, in Li₂Al₂, Ge₄ at 1.5 Å, Li₄Al₄ at 3.0 Å", "TiIr₃ ends, before relaxing and in one cell of its face, in Ir₂, TiIr at 1.9 Å"], "other_endings": ["in the same DFT with TiIr₃ ending in TiIr, Ir₂ at 1.9 Å, which ranks 0.42 J/m² behind: electron barrier 0.02 eV, hole barrier 0.30 eV, dipole +1.29 eV and work of separation 3.30 J/m², with a bare work function of 5.14 eV for TiIr₃ and Ir–Al nearest across (its joined cell's furthest atom, of Li, moved 2.42 Å; less sure, for charge in r²SCAN's own bands, states deep in a bare slab's gap, a rearranged joined cell and a rearranged bare slab)"], "bonding": "shortest distance across 2.48 Å (Ir–Ge, the film's atom first); contacts within 1.17 times their covalent radii and 0.7 Å of both atoms' shortest: Ir–Ge 22.6 per nm² at 2.48–2.72 Å, Ir–Al 11.3 per nm² at 2.49–2.64 Å, Ir–Li 14.1 per nm² at 2.57–2.78 Å", "structure": {"cell_A": [[8.416, 0.0, 0.0], [0.0, 8.416, 0.0], [0.0, 0.0, 48.0]], "symbols": "Li Al Li Al Ge Ge Ge Ge Li Al Li Al Li Al Li Al Ge Ge Ge Ge Li Al Li Al Li Al Li Al Ge Ge Ge Ge Li Al Li Al Li Al Li Al Ge Ge Ge Ge Li Al Li Al Li Al Li Al Ge Ge Ge Ge Li Al Li Al Li Al Li Al Ge Ge Ge Ge Li Al Li Al Li Al Li Al Ge Ge Ge Ge Li Al Li Al Li Al Li Al Ge Ge Ge Ge Li Al Li Al Ti Ir Ir Ir Ti Ir Ir Ir Ti Ir Ir Ir Ti Ir Ir Ir Ti Ir Ir Ir Ti Ir Ir Ir Ti Ir Ir Ir Ti Ir Ir Ir Ti Ir Ir Ir Ti Ir Ir Ir Ti Ir Ir Ir Ti Ir Ir Ir Ti Ir Ir Ir Ti Ir Ir Ir Ti Ir Ir Ir", "substrate_atoms": 96, "positions_from_the_learned_potential_A": [[8.41, 0.02, 6.59], [8.41, 6.32, 8.52], [8.38, 4.22, 6.58], [8.41, 2.12, 8.52], [6.58, 0.01, 8.41], [6.58, 4.22, 8.42], [1.83, 0.01, 8.4], [1.82, 4.22, 8.39], [2.17, 2.12, 10.05], [4.21, 0.01, 9.84], [2.17, 6.32, 10.06], [4.21, 4.22, 9.84], [6.25, 2.11, 10.08], [0.01, 0.01, 10.25], [6.25, 6.33, 10.08], [0.0, 4.21, 10.25], [0.0, 2.11, 11.65], [0.0, 6.32, 11.65], [4.21, 2.11, 11.49], [4.21, 6.32, 11.49], [4.21, 4.21, 13.05], [6.31, 2.1, 13.05], [4.21, 0.0, 13.05], [6.31, 6.31, 13.05], [0.0, 4.21, 13.05], [2.1, 2.1, 13.05], [0.0, 0.0, 13.05], [2.1, 6.31, 13.05], [2.1, 4.21, 14.54], [2.1, 0.0, 14.54], [6.31, 4.21, 14.54], [6.31, 0.0, 14.54], [6.31, 6.31, 16.03], [0.0, 4.21, 16.03], [6.31, 2.1, 16.03], [0.0, 0.0, 16.03], [2.1, 6.31, 16.03], [4.21, 4.21, 16.03], [2.1, 2.1, 16.03], [4.21, 0.0, 16.03], [4.21, 6.31, 17.52], [4.21, 2.1, 17.52], [0.0, 6.31, 17.52], [0.0, 2.1, 17.52], [0.0, 0.0, 19.01], [2.1, 6.31, 19.01], [0.0, 4.21, 19.01], [2.1, 2.1, 19.01], [4.21, 0.0, 19.01], [6.31, 6.31, 19.01], [4.21, 4.21, 19.01], [6.31, 2.1, 19.01], [6.31, 0.0, 20.49], [6.31, 4.21, 20.49], [2.1, 0.0, 20.49], [2.1, 4.21, 20.49], [2.1, 2.1, 21.98], [4.21, 0.0, 21.98], [2.1, 6.31, 21.98], [4.21, 4.21, 21.98], [6.31, 2.1, 21.98], [0.0, 0.0, 21.98], [6.31, 6.31, 21.98], [0.0, 4.21, 21.98], [0.0, 2.1, 23.47], [0.0, 6.31, 23.47], [4.21, 2.1, 23.47], [4.21, 6.31, 23.47], [4.21, 4.21, 24.96], [6.31, 2.1, 24.96], [4.21, 0.0, 24.96], [6.31, 6.31, 24.96], [0.0, 4.21, 24.96], [2.1, 2.1, 24.96], [0.0, 0.0, 24.96], [2.1, 6.31, 24.96], [2.01, 4.23, 26.53], [2.16, 8.41, 26.45], [6.28, 4.26, 26.42], [6.35, 8.39, 26.43], [6.64, 5.4, 29.3], [8.21, 3.35, 27.76], [5.52, 2.05, 27.75], [0.02, 0.57, 27.79], [1.26, 6.39, 27.82], [4.18, 4.85, 27.74], [2.45, 2.14, 27.83], [4.27, 7.57, 27.77], [2.84, 6.73, 30.0], [4.35, 3.54, 29.97], [0.05, 7.42, 29.93], [1.07, 1.8, 30.0], [3.47, 0.86, 29.9], [5.88, 8.37, 29.94], [1.76, 4.33, 29.78], [6.92, 2.69, 30.03], [0.14, 7.63, 41.31], [7.72, 5.1, 41.42], [0.98, 5.95, 39.48], [6.87, 6.79, 39.48], [0.14, 7.63, 37.47], [7.71, 5.11, 37.53], [0.98, 5.95, 35.59], [6.87, 6.8, 35.58], [0.13, 7.62, 33.57], [7.71, 5.12, 33.63], [0.97, 5.92, 31.71], [6.85, 6.74, 31.67], [1.82, 4.27, 41.31], [0.98, 1.74, 41.42], [2.67, 2.58, 39.48], [0.14, 3.42, 39.48], [1.82, 4.27, 37.47], [0.98, 1.74, 37.53], [2.67, 2.57, 35.57], [0.14, 3.42, 35.57], [1.85, 4.25, 33.62], [0.97, 1.74, 33.58], [2.69, 2.6, 31.7], [0.15, 3.48, 31.71], [5.19, 5.95, 41.31], [4.35, 3.42, 41.42], [6.03, 4.26, 39.48], [3.51, 5.11, 39.48], [5.19, 5.95, 37.47], [4.35, 3.42, 37.53], [6.04, 4.26, 35.58], [3.5, 5.1, 35.58], [5.16, 5.96, 33.65], [4.37, 3.41, 33.62], [6.04, 4.31, 31.72], [3.51, 5.11, 31.76], [6.87, 2.58, 41.31], [6.03, 0.05, 41.42], [7.72, 0.9, 39.48], [5.19, 1.74, 39.48], [6.87, 2.58, 37.47], [6.03, 0.06, 37.53], [7.72, 0.9, 35.57], [5.2, 1.73, 35.57], [6.88, 2.59, 33.55], [6.06, 0.07, 33.58], [7.72, 0.88, 31.57], [5.18, 1.73, 31.64], [3.51, 0.9, 41.31], [2.67, 6.79, 41.42], [4.35, 7.63, 39.48], [1.82, 0.06, 39.48], [3.5, 0.9, 37.47], [2.66, 6.79, 37.53], [4.34, 7.64, 35.57], [1.81, 0.06, 35.57], [3.5, 0.9, 33.57], [2.63, 6.78, 33.63], [4.35, 7.62, 31.78], [1.83, 0.04, 31.67]], "relaxed_positions_A": [[8.41, 0.02, 6.59], [8.41, 6.32, 8.52], [8.38, 4.22, 6.58], [8.41, 2.12, 8.52], [6.58, 0.01, 8.41], [6.58, 4.22, 8.42], [1.83, 0.01, 8.4], [1.82, 4.22, 8.39], [2.17, 2.12, 10.05], [4.21, 0.01, 9.84], [2.17, 6.32, 10.06], [4.21, 4.22, 9.84], [6.25, 2.11, 10.08], [0.01, 0.01, 10.25], [6.25, 6.33, 10.08], [0.0, 4.21, 10.25], [0.0, 2.11, 11.65], [0.0, 6.32, 11.65], [4.21, 2.11, 11.49], [4.21, 6.32, 11.49], [4.21, 4.21, 13.05], [6.31, 2.1, 13.05], [4.21, 0.0, 13.05], [6.31, 6.31, 13.05], [0.0, 4.21, 13.05], [2.1, 2.1, 13.05], [0.0, 0.0, 13.05], [2.1, 6.31, 13.05], [2.1, 4.21, 14.54], [2.1, 0.0, 14.54], [6.31, 4.21, 14.54], [6.31, 0.0, 14.54], [6.31, 6.31, 16.03], [0.0, 4.21, 16.03], [6.31, 2.1, 16.03], [0.0, 0.0, 16.03], [2.1, 6.31, 16.03], [4.21, 4.21, 16.03], [2.1, 2.1, 16.03], [4.21, 0.0, 16.03], [4.21, 6.31, 17.52], [4.21, 2.1, 17.52], [0.0, 6.31, 17.52], [0.0, 2.1, 17.52], [0.0, 0.0, 19.01], [2.1, 6.31, 19.01], [0.0, 4.21, 19.01], [2.1, 2.1, 19.01], [4.21, 0.0, 19.01], [6.31, 6.31, 19.01], [4.21, 4.21, 19.01], [6.31, 2.1, 19.01], [6.31, 0.0, 20.49], [6.31, 4.21, 20.49], [2.1, 0.0, 20.49], [2.1, 4.21, 20.49], [2.1, 2.1, 21.98], [4.21, 0.0, 21.98], [2.1, 6.31, 21.98], [4.21, 4.21, 21.98], [6.31, 2.1, 21.98], [0.0, 0.0, 21.98], [6.31, 6.31, 21.98], [0.0, 4.21, 21.98], [0.0, 2.1, 23.47], [0.0, 6.31, 23.47], [4.21, 2.1, 23.47], [4.21, 6.31, 23.47], [4.21, 4.21, 24.96], [6.31, 2.1, 24.96], [4.21, 0.0, 24.96], [6.31, 6.31, 24.96], [0.0, 4.21, 24.96], [2.1, 2.1, 24.96], [0.0, 0.0, 24.96], [2.1, 6.31, 24.96], [2.01, 4.21, 26.52], [2.16, 8.41, 26.47], [6.3, 4.27, 26.43], [6.34, 8.36, 26.45], [6.59, 5.43, 29.3], [8.22, 3.3, 27.76], [5.55, 2.05, 27.74], [0.01, 0.56, 27.81], [1.25, 6.39, 27.81], [4.18, 4.83, 27.74], [2.48, 2.15, 27.84], [4.26, 7.54, 27.81], [2.89, 6.76, 30.03], [4.33, 3.57, 30.0], [0.08, 7.45, 29.99], [1.06, 1.82, 30.04], [3.49, 0.89, 29.93], [5.86, 8.36, 30.0], [1.74, 4.37, 29.81], [6.89, 2.69, 30.08], [0.14, 7.65, 41.38], [7.71, 5.12, 41.49], [0.98, 5.96, 39.55], [6.87, 6.8, 39.55], [0.13, 7.65, 37.55], [7.71, 5.12, 37.61], [0.97, 5.96, 35.65], [6.87, 6.81, 35.64], [0.13, 7.64, 33.67], [7.71, 5.12, 33.68], [0.97, 5.94, 31.77], [6.84, 6.76, 31.71], [1.82, 4.28, 41.38], [0.98, 1.75, 41.49], [2.66, 2.6, 39.55], [0.14, 3.44, 39.55], [1.82, 4.28, 37.55], [0.98, 1.75, 37.61], [2.66, 2.59, 35.63], [0.13, 3.44, 35.64], [1.84, 4.26, 33.7], [0.96, 1.75, 33.63], [2.68, 2.62, 31.75], [0.14, 3.49, 31.76], [5.19, 5.97, 41.38], [4.35, 3.44, 41.49], [6.03, 4.28, 39.55], [3.5, 5.12, 39.55], [5.18, 5.97, 37.55], [4.34, 3.44, 37.61], [6.03, 4.28, 35.64], [3.5, 5.12, 35.64], [5.16, 5.97, 33.72], [4.35, 3.44, 33.68], [6.03, 4.33, 31.76], [3.5, 5.13, 31.78], [6.87, 2.6, 41.38], [6.03, 0.07, 41.49], [7.71, 0.91, 39.55], [5.19, 1.75, 39.55], [6.87, 2.6, 37.55], [6.03, 0.07, 37.61], [7.71, 0.92, 35.64], [5.19, 1.75, 35.63], [6.87, 2.61, 33.66], [6.06, 0.09, 33.64], [7.71, 0.91, 31.63], [5.17, 1.76, 31.72], [3.5, 0.92, 41.38], [2.66, 6.8, 41.49], [4.35, 7.65, 39.55], [1.82, 0.07, 39.55], [3.5, 0.92, 37.55], [2.66, 6.8, 37.61], [4.34, 7.65, 35.63], [1.81, 0.08, 35.63], [3.5, 0.91, 33.66], [2.62, 6.8, 33.69], [4.35, 7.64, 31.84], [1.82, 0.04, 31.7]], "largest_force_eV_per_A": 0.031}, "notes_on_the_results": {"warnings": ["Alone, the slab of LiAlGe has states deep in its gap, as a face that isn't fully reconstructed does. Its bare levels, the dipole and the work may therefore be far from a real surface's, and so may the line-up where the crystals hardly bond.", "The Fermi level has reached r²SCAN's own valence band, whose carriers hold it back, so the barriers are less sure. The edges are read just behind the relaxed atoms.", "The joined cell has rearranged, moving an atom of Li in LiAlGe by 2.7 Å, and another search could end elsewhere.", "The crystals have begun to react or mix, and the values include that. These atoms have lost at least half of their shortest bonds to their own crystal, and are bonded to the other: 1 Al of LiAlGe (from Ge to Ir).", "Alone, the slab of LiAlGe has rearranged, moving an atom of Li by 2.9 Å. Its bare levels are that slab's, and the work is measured against it."]}, "run_times": ["structure search with the learned potential PET-MAD and D3 (156 atoms): 495 s on 16 vCPUs (AMD EPYC).", "r²SCAN+rVV10 potentials and edges of a bulk crystal in our DFT code (3 atoms): 5 s on 16 vCPUs (AMD EPYC).", "HSE06 band edges of a bulk crystal in our DFT code (3 atoms): 5 s on 16 vCPUs (AMD EPYC).", "r²SCAN+rVV10 relaxation of a slab in our DFT code, 5 runs (60 to 156 atoms): 41 to 344 s each on 16 vCPUs (AMD EPYC).", "r²SCAN+rVV10 single point of a slab in our DFT code, 5 runs (60 to 156 atoms): 36 to 302 s each on 16 vCPUs (AMD EPYC)."]}